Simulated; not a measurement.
{"reaction": "RhCl(CO)2 + Si2H6 → RhH(CO)2 + SiH3SiH2Cl", "what": "Exchange of ligands in the gas: Cl on Rh changes places with H on the Si of Si2H6.", "about": "One reaction of two uncharged molecules in the gas. The first is a precursor for atomic layer or chemical vapour deposition, a fragment of one or the product of its earlier exchanges, and the other a co-reactant, etchant, by-product or radical that it may meet. Such reactions run where doses overlap, and are only analogues of those on a surface. The reaction was listed by rule, so the same pair may react faster in another way, and its molecules may never have been made. Each is taken as a monomer, though some, such as BH3 and many of Al's, dimerise. Formulas show which atoms are joined, and no multiple bonds.", "method": {"program": "PySCF 2.15.1, in Gaussian basis sets with density fitting. Elements beyond Kr have scalar-relativistic core potentials, and lighter ones no relativity.", "search": "The learned potential OrbMol-v2 searched each molecule's shapes, conformers and spins. It sought the path from random guesses with the bonds half made, and by drawing the free molecules together, and followed each saddle down on both sides. Isomers of one complex are taken to interconvert freely.", "structures": "The lowest few forms of each molecule and the lowest path's saddles were relaxed in ωB97X-D3(BJ), in def2-TZVP with def2-SVP on C and H. So were that path's intermediates, and the reactants' complex and the deepest one where the potential binds them by over 34 kJ/mol, in one whole spin. That functional also gave the harmonic vibrations (by finite differences), the dipoles, the Mayer bond orders and the Hirshfeld charges, whose free atoms are spherical, spin-restricted Hartree–Fock ones.", "energies": "Single points on those structures in def2-TZVPD, with no counterpoise correction. ωB97M-V is the main method, and each molecule has the spin that is lowest in it. Open shells are unrestricted, and so is a singlet saddle, pair's complex or molecule with a partly filled d shell, where ωB97X-D3(BJ) finds that lower. Those states were tested for stability only in that functional, from which the others start. The d⁰ molecules of Cr, Ru and Os were tested too, unless a doubt says otherwise, but are taken as open shells only where all four functionals prefer that by 8 kJ/mol or more, since exact exchange favours it. Other singlet molecules are restricted and untested. r²SCAN has no exact exchange, and usually puts barriers too low. Spin–orbit coupling is left out, but for the levels of free O, OH and halogen atoms, which are from separate first-order PBE0 runs in our DFT code.", "CCSD(T)": "On restricted Hartree–Fock orbitals with a frozen core, in def2-TZVPP, plus MP2's change on going to def2-QZVPP. It isn't extrapolated to a complete basis. Transition metals' outer s and p shells, and the d shells of Ga to Br and In to I, are correlated in these valence bases with no counterpoise correction, which overbinds their saddles and complexes (by up to 26 kJ/mol, or 39%, in a few tests in MP2).", "thermal_terms": "Ideal gases at 1 bar, of rigid rotors with unscaled harmonic vibrations, each in one conformer. The entropy of modes under about 100 cm⁻¹ is damped by Grimme's formula. All the methods share these terms.", "rates": "Transition-state theory from the free reactants over each saddle, with Eckart's tunnelling. That is in series with their meeting, as hard spheres 5 Å across, and with the products' parting, by detailed balance with such a meeting (or for a single product, with its falling apart at kT/h). They're forward rates, in the limit of high pressure, with any complex in a steady state. An error of 10 kJ/mol changes one eightfold at 300 °C. The shared entropies' error can be tenfold too, and isn't in the spread."}, "known_errors": ["Against measurements on small molecules, ωB97M-V missed three of our five marks. Its reaction enthalpies are off by 7 kJ/mol on average (8%) in 27 cases with no transition metal, which passed, and by 20 (24%) in 14 with one, which missed. Its 16 rates of abstraction are off threefold on average, which passed. Its 12 other rates are off twentyfold, and their changes between like cases by 106%, which missed. The worst are its only two of transition metals: Ti(NMe2)4 with NH3 is ten million times too slow, for no known reason, and Fe(CO)4 with H2, which changes spin, 20,000 times too fast. Its 20 activation energies are off by 7 kJ/mol (42%), which missed. In that order CCSD(T), which lacks that Ti case, is off by 6%, 16%, elevenfold, eightfold and 21%. Four more cases have no calculated rate. Nearly all the rates are of silanes and germanes, and none is of Mo, W, Ru, Rh or Ir, nor of an exchange between centres, a silylation, an addition to an oxo or a transfer of O.", "In 47 random cases with a rate, most of them small, a separate search from other random starts gave one over ten times higher in 1 (2%), by 300,000 times, and over ten times lower in 2.", "DFT refines only the potential's lowest saddle for a stage, unless that fails. "], "molecules": {"RhCl(CO)2": {"spin": "singlet", "reacting_bonds": ["Rh–Cl 2.24 Å, order 0.84"], "charges_e": ["Rh +0.27"], "dipole_D": 3.4, "symmetry_number": 1}, "Si2H6": {"spin": "singlet", "reacting_bonds": ["Si–H 1.49 Å, order 0.95"], "charges_e": ["Si +0.20"], "dipole_D": 0.0, "symmetry_number": 6}, "RhH(CO)2": {"spin": "singlet", "reacting_bonds": ["Rh–H 1.52 Å, order 0.92"], "charges_e": ["Rh +0.08"], "dipole_D": 1.56, "symmetry_number": 1}, "SiH3SiH2Cl": {"spin": "singlet", "reacting_bonds": ["Si–Cl 2.06 Å, order 1.11"], "charges_e": ["Si +0.25"], "dipole_D": 1.44, "symmetry_number": 1}}, "reaction_enthalpy_at_298_K_kJ_mol": {"ωB97M-V": -5.3, "PW6B95-D3(BJ)": -1.6, "PBE0-D3(BJ)": 0.6, "r²SCAN-D4": 10.4, "CCSD(T)": 0.8, "range": "15.7 kJ/mol, of values near zero", "signs": "differ"}, "of_which_zero_point_kJ_mol": -1.7, "reaction_entropy_at_298_K_J_mol_K": 23.9, "ωB97M-V_reaction_free_energy_at_1_bar_kJ_mol": {"100 °C": -14.2, "200 °C": -16.6, "300 °C": -19.0, "400 °C": -21.4}, "rates": {"°C": [100, 200, 300, 400], "log10_rate_constant_cm3_per_molecule_and_s": {"ωB97M-V": [-9.5, -9.6, -10.2, -10.8], "PW6B95-D3(BJ)": [-9.5, -9.6, -10.2, -10.8], "PBE0-D3(BJ)": [-9.5, -9.6, -10.1, -10.7], "r²SCAN-D4": [-9.9, -9.8, -10.1, -10.7], "CCSD(T)": [-9.5, -9.7, -10.3, -10.9], "range": [0.4, 0.2, 0.2, 0.2]}, "ωB97M-V_log10_chance_per_collision": [0.0, -0.2, -0.8, -1.4], "ωB97M-V_limited_at_300_°C_by": "a saddle", "ωB97M-V_tunnelling_factor_at_the_highest_saddle": [1.0, 1.0, 1.0, 1.0]}, "doubts": ["Some of these results are doubtful; see the notes after them."], "notes_on_the_results": {"doubts": ["A stage of the singlet path has no saddle in DFT, and its rate takes that stage to be no bottleneck.", "Its highest saddle lies below the free reactants in electronic energy, where transition-state theory overstates the rate. No barrier was sought on the way into the complex before it.", "At 100 °C and 1 bar a complex's free energy in ωB97M-V is 85 kJ/mol under both the free reactants' and the products'. So once collisions have cooled it the pair can be held there, and the products may come far more slowly than this rate, which counts only free reactants."]}, "run_times": ["search over shapes, conformers and spins, with the learned potential OrbMol-v2, 4 runs (6 to 8 atoms): 12 to 26 s each on 4 vCPUs (AMD EPYC, Intel Xeon).", "ωB97X-D3(BJ) relaxations and vibrations, and single points in four functionals, in PySCF, 2 runs (6 atoms): 927 to 1,873 s each on 16 vCPUs (AMD EPYC).", "ωB97X-D3(BJ) relaxations and vibrations, and single points in four functionals, in PySCF, 2 runs (8 atoms): 60 to 114 s each on 4 vCPUs (AMD EPYC, Intel Xeon).", "search for a reaction's path, with the learned potential OrbMol-v2, 2 runs (14 atoms): 362 to 680 s each on 16 vCPUs (AMD EPYC).", "ωB97X-D3(BJ) saddle search and vibrations, and single points in four functionals, in PySCF, 2 runs (14 atoms): 1,609 to 2,597 s each on 8 vCPUs (AMD EPYC).", "ωB97X-D3(BJ) relaxation of a complex, its vibrations, and single points in four functionals, in PySCF, 3 runs (14 atoms): 1,248 to 1,602 s each on 8 vCPUs (AMD EPYC).", "CCSD(T) in a triple-zeta basis, and MP2 in that and a quadruple-zeta one, in PySCF (14 atoms): 3,176 s on 32 vCPUs (AMD EPYC).", "CCSD(T) in a triple-zeta basis, and MP2 in that and a quadruple-zeta one, in PySCF, 2 runs (6 atoms): 528 to 564 s each on 8 vCPUs (AMD EPYC).", "CCSD(T) in a triple-zeta basis, and MP2 in that and a quadruple-zeta one, in PySCF, 2 runs (8 atoms): 59 to 179 s each on 4 vCPUs (AMD EPYC)."]}